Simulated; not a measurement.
{"title": "Ordered monolayers of R–NH₂ (R = 1H,1H,2H,2H-perfluorodecyl) on bare monoclinic HfO₂(001)", "method": "Plane-wave PAW DFT in VASP 6.6.1, at 0 K with no vibrations. rev-vdW-DF2 relaxed the structures, and r²SCAN+rVV10, optB88-vdW and BEEF-vdW are single points on those. The three vdW-DFs use VASP's recommended PAW datasets at 500 eV, and r²SCAN+rVV10 harder ones at 600 eV. The single points have real-space projectors, a dipole correction and on a metal a finer mesh of k-points than the relaxations. Smearing is Gaussian, of 0.15 eV on a metal and otherwise 0.03, and energies are extrapolated to none. At each density, rigid molecules with extended chains were packed from random starts, the learned potential PET-MAD-S with D3 relaxed and varied the best of those, and DFT relaxed the lowest few. The free molecule is the lowest of up to four conformers, with its chain extended. A second search on the potential began from the lowest arrangements of the heads and their protons that it had found with ethyl tails.", "known_errors": "This kind of calculation missed our marks against measured monolayers, each of which was compared at its measured density, or else at the one with the lowest energy per molecule. For 33 layers the change of work function was off by 0.5 to 0.6 eV (69 to 87%, by the functional), mostly too negative, which is about as poor as guessing one value. Only 8 of those were measured from a clean face, and there rev-vdW-DF2 was off by 0.4 eV (56%). The tilts of 22 were off by 23° (109%), mostly too large. The thicknesses of 13 were off by 18%, and the densities of 18 by 19%, both mostly too small. The energies are unchecked. A second, harder search of 55 random layers found a packing over 0.1 eV lower for 3 of them, by up to 0.3 eV (16%). It moved their changes of work function, which depend strongly on the packing, by about 0.14 eV (12%) on average, and by up to 1.6 eV. Finer k-points moved 16 layers' energies by at most 0.02 eV (0.3% on average). The layer is a perfect crystal with at most three molecules in its cell, on a flat face. So small a cell can space the heads unevenly, which overstates a layer's crowding. A real layer has disordered chains, domains and pinholes, and may rebuild the face, as thiolates do on Cu, Ag and Au by binding adatoms. The search started from the stated form of the head, with acidic protons free to move, so another form may be lower. No barrier to forming the layer, or to its falling apart, was calculated. The energies leave out the entropy that a gas loses on binding, and any solvent, so they don't by themselves say which density forms. ", "face": {"name": "bare monoclinic HfO₂(001)", "made": "The slab was cut from the bulk crystal, with 4 trilayers, of which the lowest is held. Its back is bare and relaxed. It keeps the lattice constants of r²SCAN+rVV10, and was relaxed again in each layer's own cell.", "reference": "In some cells the clean face takes another form, which in rev-vdW-DF2 lowers its energy by 0.26 eV per nm², and changes its work function by +0.32 eV. The energies and changes of work function all count from that form, whose gain per area and vacuum level are from runs in one such cell."}, "molecule": {"formula": "C₁₀H₆F₁₇N", "smiles": "NCCC(F)(F)C(F)(F)C(F)(F)C(F)(F)C(F)(F)C(F)(F)C(F)(F)C(F)(F)F", "R": "1H,1H,2H,2H-perfluorodecyl"}, "equation": "R–NH₂ → RNH₂*", "notation": "* marks what is on the face, and a negative energy is downhill from the clean face and the gas. A tilt is from the face's normal, and the thickness runs from the clean face's highest atom to each molecule's highest, both other than H, and is averaged over the cell's molecules. The change of work function is that of the vacuum level over the face, against that under the slab. It leaves out band bending.", "layers": [{"molecules_per_nm²": 3.79, "area_per_molecule_Å²": 26.4, "molecules_in_the_cell": 1, "k_points": "3×3", "energy_of_the_equation_per_molecule_eV": {"rev-vdW-DF2": -2.12, "r²SCAN+rVV10": -2.4, "optB88-vdW": -2.69, "BEEF-vdW": -1.98}, "energy_per_area_in_rev-vdW-DF2_eV_per_nm²": -8.0, "change_of_work_function_eV": {"rev-vdW-DF2": -1.85, "r²SCAN+rVV10": -1.89, "optB88-vdW": -1.86, "BEEF-vdW": -1.84}, "tilt_of_each_tail_degrees": [5], "thickness_Å": 14.2, "gauche_bonds_within_the_cell's_tails": 1, "each_molecule's_bonds_to_the_face_Å": ["N–Hf 2.34"], "packings_relaxed_with_the_potential": 231, "DFT's_other_packings_above_it_eV_per_molecule": [0.04, 0.08]}, {"molecules_per_nm²": 2.53, "area_per_molecule_Å²": 39.6, "molecules_in_the_cell": 2, "k_points": "2×3", "energy_of_the_equation_per_molecule_eV": {"rev-vdW-DF2": -2.29, "r²SCAN+rVV10": -2.56, "optB88-vdW": -2.8, "BEEF-vdW": -2.12}, "energy_per_area_in_rev-vdW-DF2_eV_per_nm²": -5.8, "change_of_work_function_eV": {"rev-vdW-DF2": -1.08, "r²SCAN+rVV10": -1.1, "optB88-vdW": -1.08, "BEEF-vdW": -1.08}, "tilt_of_each_tail_degrees": [47, 50], "thickness_Å": 10.8, "gauche_bonds_within_the_cell's_tails": 0, "each_molecule's_bonds_to_the_face_Å": ["N–Hf 2.34", "N–Hf 2.31"], "packings_relaxed_with_the_potential": 240, "DFT's_other_packings_above_it_eV_per_molecule": [0.04, 0.28], "notes_on_the_results": {"doubts": ["One of the face's O has moved by 1.7 Å under the layer, and the values include that change of the face."]}}, {"molecules_per_nm²": 1.9, "area_per_molecule_Å²": 52.8, "molecules_in_the_cell": 1, "k_points": "3×2", "energy_of_the_equation_per_molecule_eV": {"rev-vdW-DF2": -2.03, "r²SCAN+rVV10": -2.28, "optB88-vdW": -2.6, "BEEF-vdW": -1.92}, "energy_per_area_in_rev-vdW-DF2_eV_per_nm²": -3.8, "change_of_work_function_eV": {"rev-vdW-DF2": -0.96, "r²SCAN+rVV10": -0.99, "optB88-vdW": -0.97, "BEEF-vdW": -0.97}, "tilt_of_each_tail_degrees": [64], "thickness_Å": 8.2, "gauche_bonds_within_the_cell's_tails": 0, "each_molecule's_bonds_to_the_face_Å": ["N–Hf 2.36"], "packings_relaxed_with_the_potential": 238, "DFT's_other_packings_above_it_eV_per_molecule": [0.02, 0.05]}], "between_the_densities": {"molecules_per_nm²_with_the_lowest_energy_per_molecule": {"rev-vdW-DF2": 2.53, "r²SCAN+rVV10": 2.53, "optB88-vdW": 2.53, "BEEF-vdW": 2.53}, "one_density_is_within_0.05_eV_of_the_lowest_in_every_method": true, "energy_of_each_added_molecule_eV": {"from 1.90 to 2.53 per nm²": {"rev-vdW-DF2": -3.1, "r²SCAN+rVV10": -3.4, "optB88-vdW": -3.4, "BEEF-vdW": -2.7}, "from 2.53 to 3.79 per nm²": {"rev-vdW-DF2": -1.8, "r²SCAN+rVV10": -2.1, "optB88-vdW": -2.5, "BEEF-vdW": -1.7}}, "note": "An added molecule's energy is a small difference between two layers, which magnifies their errors several times."}, "structure_of_one_layer": {"molecules_per_nm²": 3.79, "cell_Å": [[5.089, 0.0, 0.0], [0.0, 5.184, 0.0], [0.0, 0.0, 42.0]], "atoms_Å": ["O 4.04 3.69 1.00 held", "O 1.29 1.03 1.26 held", "Hf 2.81 4.95 1.89 held", "Hf 0.11 2.40 2.10 held", "O 1.55 3.67 2.67 held", "O 3.63 1.30 3.00 held", "O 3.93 3.97 3.58", "O 0.86 1.61 4.00", "Hf 2.47 2.82 4.47", "Hf 4.74 0.23 4.83", "O 1.25 4.20 5.27", "O 3.18 1.31 5.75", "O 3.60 3.85 6.19", "O 0.43 0.98 6.68", "Hf 2.06 4.96 7.10", "Hf 4.30 2.37 7.49", "O 0.85 3.55 7.88", "O 2.80 1.25 8.39", "O 3.20 3.92 8.88", "O 0.08 1.57 9.33", "Hf 1.60 2.81 9.76", "Hf 3.92 0.23 10.11", "O 0.53 4.25 10.63", "O 2.78 1.70 10.97", "N 3.19 -0.82 12.06", "C 3.83 -0.26 13.28", "C 3.78 -1.17 14.51", "C 2.39 -1.47 15.00", "F 1.73 -2.29 14.10", "F 1.63 -0.31 15.11", "C 2.28 -2.23 16.37", "F 1.03 -2.76 16.48", "F 3.19 -3.26 16.34", "C 2.53 -1.36 17.65", "F 3.63 -0.56 17.46", "F 1.44 -0.57 17.83", "C 2.81 -2.21 18.95", "F 1.89 -3.22 19.04", "F 4.06 -2.75 18.82", "C 2.75 -1.38 20.29", "F 1.51 -0.83 20.41", "F 3.68 -0.38 20.20", "C 3.02 -2.23 21.59", "F 4.09 -3.05 21.40", "F 1.91 -2.99 21.82", "C 3.31 -1.35 22.85", "F 4.57 -0.83 22.74", "F 2.41 -0.33 22.92", "C 3.24 -2.12 24.21", "F 4.04 -3.21 24.19", "F 3.66 -1.29 25.19", "F 1.98 -2.50 24.49", "H 2.17 -0.68 12.09", "H 3.35 -1.84 11.98", "H 3.37 0.71 13.48", "H 4.90 -0.09 13.05", "H 4.28 -2.14 14.31", "H 4.35 -0.69 15.32"]}, "run_times": ["rev-vdW-DF2 relaxation of a molecule in VASP, with the learned potential PET-MAD-S choosing the steps, 2 runs (34 atoms): 573 to 950 s each on 32 vCPUs (AMD EPYC, Intel Xeon).", "single points of a molecule in VASP, in rev-vdW-DF2, optB88-vdW, BEEF-vdW (34 atoms): 1,063 s on 32 vCPUs (AMD EPYC).", "single points of a molecule in VASP, in r²SCAN+rVV10 (34 atoms): 461 s on 32 vCPUs (AMD EPYC).", "search over packings with the learned potential PET-MAD-S and D3, 12 runs (34 to 82 atoms): 159 to 626 s each on 16 vCPUs (AMD EPYC, Intel Xeon).", "rev-vdW-DF2 relaxation in VASP, with the learned potential PET-MAD-S choosing the steps, 11 runs (58 to 140 atoms): 204 to 2,296 s each on 32 vCPUs (AMD EPYC, Intel Xeon).", "rev-vdW-DF2 relaxation in VASP, with the learned potential PET-MAD-S choosing the steps, 4 runs (24 to 48 atoms): 194 to 672 s each on 16 vCPUs (AMD EPYC, Intel Xeon).", "single points in VASP, in rev-vdW-DF2, optB88-vdW, BEEF-vdW, 4 runs (58 to 140 atoms): 267 to 1,604 s each on 32 vCPUs (AMD EPYC, Intel Xeon).", "single points in VASP, in r²SCAN+rVV10, 6 runs (24 to 140 atoms): 206 to 4,618 s each on 32 vCPUs (AMD EPYC).", "single points in VASP, in rev-vdW-DF2, with spin, 3 runs (58 to 140 atoms): 751 to 1,731 s each on 32 vCPUs (AMD EPYC).", "single points in VASP, in rev-vdW-DF2, optB88-vdW, BEEF-vdW, 2 runs (24 to 48 atoms): 453 to 695 s each on 16 vCPUs (AMD EPYC).", "search over packings with the learned potential PET-MAD-S and D3, 7 runs (92 to 140 atoms): 427 to 936 s each on 32 vCPUs (AMD EPYC, Intel Xeon)."]}